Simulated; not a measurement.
{"formula": "LiAc4RhO8", "space_group": "Cmmm", "property": "orbital make-up of the electronic states", "method": {"name": "r²SCAN, with Löwdin's projections of the states", "program": "our DFT code", "known_error": "In our tests on 61 crystals, our DFT code and VASP agreed within 0.05 eV on a centre and 1 point on a share nine times in ten, but another choice of orbitals often changes a share by 10 to 60% of itself, and typically moves a centre by 0.1 eV, or by 0.3 for an early metal's d and 0.7 for a metal's p."}, "notes": ["Our DFT code projects the states on free atoms' orbitals, made orthogonal by Löwdin's method, and our own script averages over energy, so counts and shares are approximate.", "A shell's centre is the mean energy of the middle 80% of its filled states, over all its element's atoms, and its marks are the means around their 10% and 90% points. Its count includes its share of the bonds, so a formally empty shell has one too.", "What a shell has below the lowest energy that is counted, as in the 2s bands of N, O and F, is left out, so its count can be short.", "Energies are from the valence-band top, and states are counted down to −12 eV. A shell may have gaps between its marks, so its centre is a mean and needn't be a level. Weight in a distant band can pull a mark far out, and the centre too.", "The shares of the highest filled and the lowest empty state are means over any states that are degenerate with them. Those within 0.3 eV can differ, since a flatter band nearby can outweigh that state.", "The rest of the states lies in shells that aren't named, such as most elements' outer s, or in no orbital, as between the atoms. Most metals' empty p shells aren't projected on, so their neighbours' counts and shares take in part of that weight.", "The d shell of Ac is wide enough to take in part of the neighbours' states, so its weight in the filled states can be too high.", "The f shell of Ac is empty in the free atom, so its count is mixed in from other states, and its weight in the filled states depends much on the projection.", "The values leave out spin–orbit coupling.", "The remaining notes are on the crystal's structure and ground state.", "The magnetic orders were compared without spin–orbit coupling, which is strong on Rh, and can change which is lowest.", "r²SCAN can choose the wrong magnetic order, or give one to a crystal that really has none."], "caution": "The crystal's structure or ground state is in some doubt; see the notes after the results.", "structure": {"cell": {"a": 5.896, "b": 13.088, "c": 5.847}, "sites": [["Li", "2a", 0, 0, 0], ["Rh", "2c", 0.5, 0, 0.5], ["Ac", "4i", 0, 0.3529, 0], ["Ac", "4j", 0, 0.1491, 0.5], ["O", "8m", 0.25, 0.25, 0.2474], ["O", "8o", 0.2589, 0, 0.2632]], "relaxed_in": "r²SCAN", "starting_structure": "a guess, made by putting other elements into another crystal's structure, and relaxing or resizing it with learned potentials"}, "values": {"filled_shells": {"Rh 4d": {"electrons_per_atom": 7.2, "centre_eV": -2.96, "lower_mark_eV": -5.4, "upper_mark_eV": -0.5}, "Ac 6d": {"electrons_per_atom": 1.1, "centre_eV": -2.53, "lower_mark_eV": -4.2, "upper_mark_eV": -1.4}, "Ac 5f": {"electrons_per_atom": 0.4, "centre_eV": -1.91, "lower_mark_eV": -4.0, "upper_mark_eV": -0.9}, "O 2p": {"electrons_per_atom": 4.7, "centre_eV": -2.26, "lower_mark_eV": -4.4, "upper_mark_eV": -1.0}}, "shares_within_0.3_eV_of_the_valence_band_top_percent": {"Rh 4d": 50, "O 2p": 43, "Ac 6d": 3, "Ac 5f": 2, "the rest": 2}, "shares_within_0.3_eV_of_the_conduction_band_bottom_percent": {"Rh 4d": 61, "O 2p": 32, "Ac 6d": 3, "Ac 5f": 1, "the rest": 2}, "shares_of_the_highest_filled_state_percent": {"Rh 4d": 49, "O 2p": 45, "Ac 5f": 2, "Ac 6d": 2, "the rest": 2}, "shares_of_the_lowest_empty_state_percent": {"Rh 4d": 61, "O 2p": 32, "Ac 6d": 4, "Ac 5f": 2, "the rest": 2}}, "ground_state": {"method": "r²SCAN", "program": "our DFT code", "energy_above_hull_meV_per_atom": 13, "magnetic_order": "antiferromagnetic", "kind_of_order_is_decided_in_this_method": false}, "notes_on_the_results": {"notes": ["The remaining notes are on the crystal's structure and ground state.", "The magnetic order is undecided, since the states that were compared may fill their orbitals differently.", "Without a U, the gap in r²SCAN of a compound with moments on an open d shell can be several times too narrow."]}, "run_times": {"this_property": ["Our DFT code, r²SCAN single point with density of states (28 atoms, 80 k-points, 441-point k-mesh for the density of states, spin-polarised): 5.1 min on 16 vCPUs (Intel Xeon)."]}}